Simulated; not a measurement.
{"material": "amorphous Si₇₅Al₂₅ oxide", "family": "silicate, aluminate and oxynitride glasses", "design": {"Al": 25, "Mg": 0, "Sr": 0, "La": 0, "Y": 0, "Sc": 0, "Ta": 0, "Ti": 0, "nitrogen": 0}, "nominal_atomic_percent": {"Si": 26.09, "Al": 8.7, "O": 65.22}, "method": "One small cell of this glass, which a learned potential quenched from the melt. r²SCAN in the DFT code relaxed the atoms without spin, in a cell whose volume the potential had set, and HSE06 was run on the result. A gap lies between a cell's highest filled and lowest empty levels at Γ, so tail and defect states count. The formation energy is from the elements' crystals and O₂ and N₂ molecules, with no correction. The quench is many orders of magnitude faster than any real melt's, and the glass has no hydrogen or pores, so a deposited film may be denser or lighter. This composition may crystallise or unmix when it is really melted.", "check_against_measurements": "None of these values has been checked against measurements.", "atoms_in_the_cell": {"Al": 6, "O": 51, "Si": 21}, "shows_crystalline_order": false, "formation_energy_ev_per_atom": -2.941, "r2scan_gap_ev": 4.495, "hse06_gap_ev": 5.61, "relaxation": {"converged": true, "steps": 11, "energy_change_ev": -0.111, "largest_force_left_ev_per_angstrom": 0.026}, "structure_from_the_learned_potential": {"cubic_cell_side_angstrom": 10.465, "positions_angstrom": {"Al": [[1.444, 2.765, 2.283], [1.951, 5.179, 9.227], [4.338, 0.051, 7.976], [7.274, 3.638, 1.958], [7.79, 4.509, 6.192], [7.284, 6.352, 8.121]], "O": [[5.684, 7.711, 2.73], [3.171, 1.311, 8.176], [9.958, 9.149, 10.161], [3.835, 9.188, 1.596], [7.816, 4.549, 8.085], [8.779, 3.199, 2.671], [0.954, 2.288, 0.732], [0.447, 0.918, 9.033], [1.318, 6.286, 8.025], [1.313, 2.093, 6.358], [4.842, 2.002, 4.833], [3.735, 8.696, 4.155], [10.25, 6.631, 2.054], [8.679, 7.331, 3.939], [7.556, 9.897, 9.647], [3.518, 7.584, 9.924], [9.19, 4.009, 5.169], [5.973, 0.395, 7.613], [7.501, 5.833, 2.217], [9.858, 0.41, 5.254], [3.059, 3.277, 2.394], [7.729, 6.348, 6.298], [6.185, 4.002, 5.841], [3.917, 4.549, 4.519], [9.636, 3.241, 9.44], [0.546, 2.178, 3.864], [3.676, 5.137, 9.426], [0.538, 4.312, 2.864], [3.61, 3.439, 6.739], [7.337, 0.972, 4.827], [4.504, 9.941, 9.601], [2.502, 5.854, 2.561], [5.091, 5.057, 2.309], [5.711, 6.528, 0.309], [1.171, 5.187, 0.341], [8.474, 0.548, 7.337], [7.4, 3.995, 0.272], [1.926, 10.423, 4.858], [7.338, 2.044, 9.098], [8.214, 8.128, 1.249], [1.992, 7.881, 5.886], [3.772, 9.596, 6.646], [10.041, 7.337, 6.296], [1.969, 9.646, 10.332], [8.003, 8.995, 5.752], [1.62, 3.343, 8.687], [6.316, 2.426, 2.739], [8.243, 7.362, 9.126], [5.543, 10.377, 3.255], [5.589, 6.583, 8.262], [0.86, 8.973, 7.956]], "Si": [[3.62, 4.681, 2.941], [0.71, 9.799, 9.348], [4.693, 3.494, 5.504], [8.647, 7.532, 5.544], [2.873, 9.165, 5.426], [9.826, 3.476, 3.798], [6.023, 1.342, 3.89], [4.618, 6.43, 9.539], [3.491, 9.114, 0.018], [4.71, 9.028, 2.935], [0.976, 7.566, 7.115], [0.526, 2.406, 9.664], [7.292, 0.557, 8.473], [8.342, 0.126, 5.782], [8.701, 7.03, 2.347], [0.838, 1.087, 5.178], [1.026, 5.617, 1.867], [5.94, 6.371, 1.877], [8.029, 3.456, 9.375], [2.49, 2.515, 7.44], [8.44, 8.604, 10.13]]}}, "structure_relaxed_by_dft": {"cubic_cell_side_angstrom": 10.465, "positions_angstrom": {"Al": [[1.455, 2.761, 2.294], [1.977, 5.191, 9.23], [4.371, 0.017, 7.852], [7.232, 3.51, 1.937], [7.791, 4.531, 6.203], [7.272, 6.374, 8.157]], "O": [[5.653, 7.704, 2.771], [3.128, 1.217, 8.074], [9.978, 9.14, 10.153], [3.976, 9.241, 1.48], [7.822, 4.558, 8.104], [8.737, 3.175, 2.69], [0.962, 2.27, 0.751], [0.431, 0.911, 9.048], [1.338, 6.281, 8.016], [1.301, 2.131, 6.34], [4.831, 2.017, 4.887], [3.561, 8.665, 3.99], [10.233, 6.618, 2.05], [8.709, 7.339, 3.958], [7.552, 9.901, 9.645], [3.465, 7.544, 9.909], [9.187, 4.031, 5.166], [6.001, 0.473, 7.577], [7.491, 5.881, 2.224], [9.833, 0.44, 5.262], [3.063, 3.265, 2.453], [7.739, 6.37, 6.327], [6.196, 4.011, 5.858], [3.934, 4.57, 4.549], [9.655, 3.248, 9.473], [0.533, 2.189, 3.853], [3.694, 5.099, 9.447], [0.514, 4.295, 2.835], [3.619, 3.446, 6.783], [7.316, 1.001, 4.868], [4.532, 9.825, 9.437], [2.49, 5.841, 2.573], [5.083, 5.053, 2.32], [5.679, 6.556, 0.335], [1.182, 5.206, 0.341], [8.493, 0.543, 7.362], [7.407, 3.987, 0.291], [1.897, 10.44, 4.873], [7.358, 2.043, 9.128], [8.232, 8.177, 1.278], [2.006, 7.885, 5.888], [3.895, 9.592, 6.46], [10.042, 7.395, 6.333], [2.014, 9.683, 10.326], [7.992, 9.016, 5.753], [1.647, 3.311, 8.705], [6.254, 2.352, 2.737], [8.234, 7.369, 9.168], [5.493, 10.345, 3.362], [5.579, 6.573, 8.282], [0.937, 8.976, 7.971]], "Si": [[3.62, 4.683, 2.973], [0.743, 9.795, 9.354], [4.692, 3.513, 5.543], [8.653, 7.561, 5.565], [2.864, 9.157, 5.359], [9.809, 3.487, 3.786], [5.981, 1.316, 3.947], [4.601, 6.419, 9.553], [3.527, 9.1, 10.399], [4.679, 9.026, 2.9], [1.001, 7.578, 7.121], [0.541, 2.391, 9.677], [7.294, 0.563, 8.477], [8.326, 0.147, 5.808], [8.695, 7.052, 2.359], [0.816, 1.105, 5.188], [1.022, 5.613, 1.867], [5.925, 6.382, 1.895], [8.046, 3.456, 9.386], [2.491, 2.487, 7.433], [8.45, 8.632, 10.144]]}}, "run_times": ["a learned potential's quench at 7 K/ps in LAMMPS, 4 melts to a run, 4 runs (397 to 402 atoms): 4,032 to 4,140 s each on 4 vCPUs (AMD EPYC).", "a learned potential's quench of 6 small cells in LAMMPS (78 atoms): 218 s on 4 vCPUs (AMD EPYC).", "r²SCAN relaxation, 6 runs (78 to 83 atoms): 25 to 63 s each on 16 vCPUs (AMD EPYC, Intel Xeon).", "r²SCAN single point, 6 runs (78 to 83 atoms): 6 to 11 s each on 16 vCPUs (AMD EPYC, Intel Xeon).", "HSE06 single point, 6 runs (78 to 83 atoms): 12 to 31 s each on 16 vCPUs (AMD EPYC, Intel Xeon)."]}